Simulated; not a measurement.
{"formula": "Ag2ScO4", "space_group": "C2/c", "property": "Bader charges", "method": {"name": "r²SCAN, with Bader's analysis of the density", "program": "our DFT code", "known_error": "In our tests on over 100 crystals, our DFT code's and VASP's mean charges of an element differed by 0.01 e in the median, and by about 0.3 e at most, in perchlorates, where our DFT code's match a calculation with all the electrons."}, "notes": ["Sites are numbered by element in the order of the structure's list, and are given only where an element's atoms differ by 0.05 e or more.", "A Bader charge is not an oxidation state: in a salt it's usually smaller, and in an alloy it also counts how the atoms share the space.", "Our own script averages the atoms' charges, and gives any maximum of the density on a bond between two like atoms of a non-metal or metalloid to those atoms.", "The remaining notes are on the crystal's structure and ground state.", "r²SCAN can choose the wrong magnetic order, or give one to a crystal that really has none."], "caution": "The crystal's structure or ground state is in some doubt; see the notes after the results.", "structure": {"cell": {"a": 7.904, "b": 9.799, "c": 5.687, "beta": 132.78}, "sites": [["Ag", "4a", 0, 0, 0], ["Ag", "4c", 0.25, 0.25, 0], ["Sc", "4e", 0, 0.3729, 0.25], ["O", "8f", 0.1694, 0.4296, 0.079], ["O", "8f", 0.1783, 0.1846, 0.2573]], "relaxed_in": "r²SCAN", "starting_structure": "a guess, made by putting other elements into another crystal's structure, and relaxing or resizing it with learned potentials"}, "values": {"mean_charges_e": {"Ag": 0.99, "Sc": 2.15, "O": -1.04}, "charges_of_unlike_sites_e": {"Ag1": 0.91, "Ag2": 1.08}, "mean_basin_volumes_Å3": {"Ag": 13.7, "Sc": 8.6, "O": 11.2}}, "ground_state": {"method": "r²SCAN", "program": "our DFT code", "energy_above_hull_meV_per_atom": 98, "magnetic_order": "antiferromagnetic"}, "notes_on_the_results": {"notes": ["The remaining notes are on the crystal's structure and ground state.", "Without a U, the gap in r²SCAN of a compound with moments on an open d shell can be several times too narrow."]}, "run_times": {"this_property": ["Our DFT code, r²SCAN single point with Bader charges (28 atoms, 288 k-points, spin-polarised): 1.7 min on 16 vCPUs (AMD EPYC)."]}}